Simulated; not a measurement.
{"series": "Pairs of Al on a site of Si with a defect on a site of Si in orthorhombic Si2N2O, at the charge 0", "what_changes": "the partner", "about": "These values are gathered from the members' own records, and the series may have further members that aren't given here. A pair of members is compared in the methods that have both. The methods disagree on it if two put it in opposite orders, each by more than any stated margin, and it's otherwise too close to tell if one is within that margin. Signs are counted likewise. A percentage is null where the mean size is within the margin. Agreement between methods doesn't show that they're right.", "quantities": [{"quantity": "the relaxation volume, in Å³", "methods_and_checks": ["Plane-wave PAW DFT, from supercells' stresses, with each method on its own lattice. Against measurements, and as a share of their mean size, HSE06 missed the volumes of 12 dopants in Si, Ge, GaAs and diamond by 20% on average, the pressure shifts of 16 levels in Si, Ge, GaAs and InP by 19%, and the traceless dipoles of 6 defects in Si and diamond by 26%, with every clear sign right. Most of those levels' shifts are largely the band's own. No other host was checked, and so no oxide or nitride."], "members": [{"member": "Al on a site of Si", "HSE06": 13.1, "DD-r²SCAN": 12.8, "r²SCAN": 13.8, "HSEsol": 12.8}, {"member": "B on a site of Si", "HSE06": -2.0, "DD-r²SCAN": -1.7, "r²SCAN": -2.0}, {"member": "P on a site of Si", "HSE06": 1.6, "DD-r²SCAN": 1.5, "r²SCAN": 1.7, "HSEsol": 1.5}], "agreement": {"margin": 0.7, "all methods": {"on_each_member's_sign": {"agree": 3, "disagree": 0}, "on_each_pair's_order": {"agree": 3, "disagree": 0}}, "DD-r²SCAN against HSE06": {"on_each_member's_sign": {"agree": 3, "disagree": 0}, "on_each_pair's_order": {"agree": 3, "disagree": 0}, "mean_difference": -0.0333, "mean_absolute_difference_as_percent_of_the_mean_size": 4.2, "mean_absolute_difference_in_changes_between_members_as_percent_of_their_mean_size": 4.0}, "r²SCAN against HSE06": {"on_each_member's_sign": {"agree": 3, "disagree": 0}, "on_each_pair's_order": {"agree": 3, "disagree": 0}, "mean_difference": 0.267, "mean_absolute_difference_as_percent_of_the_mean_size": 4.8, "mean_absolute_difference_in_changes_between_members_as_percent_of_their_mean_size": 4.6}, "HSEsol against HSE06": {"on_each_member's_sign": {"agree": 2, "disagree": 0}, "on_each_pair's_order": {"agree": 1, "disagree": 0}, "mean_difference": -0.2, "mean_absolute_difference_as_percent_of_the_mean_size": 2.7, "mean_absolute_difference_in_changes_between_members_as_percent_of_their_mean_size": 1.7}}}]}